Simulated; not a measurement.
{"material": "Pnnm FeP₂(010) on C2/c ZnSiO₃(110)", "family": "junctions of semiconductors and insulators", "design": {"substrate": "ZnSiO3", "film": "FeP2", "fit": 1}, "method": "One abrupt interface between two stoichiometric slabs in vacuum, at 0 K, with the film strained to the substrate. Indices are on the axes of each space group's standard setting. Each crystal was relaxed beforehand in r²SCAN+rVV10 in VASP. The learned potential PET-MAD ranked its faces and endings, and with D3 chose the arrangement, and but for magnetic metals and some other magnets set the film's thinning and inner displacements and each slab's far face, which DFT holds as they are. r²SCAN+rVV10 in our DFT code (PAW, 480 eV, dipole correction) relaxed up to 6 Å on each side of the interface, and the same atoms of each slab alone, for up to three pairs of endings. The values are those of the pair with the highest work of separation less the cost of its two cuts, which is the potential's less what the bare slabs gain in DFT. Band edges are those of the unstrained bulk crystals in HSE06, plus any spin–orbit shift from r²SCAN in VASP, lined up by the atoms' potentials in each slab's middle, and followed to the interface along any field there.", "check_against_measurements": {"summary": "The valence offsets were compared with published measurements on 103 pairs, whatever face was measured, and the conduction offsets on 40, many of them derived from measured gaps. They were 0.91 and 0.93 eV off (root mean square). Half of the valence offsets were within 0.38 eV, but 19 missed by over 1 eV, and the worst by 3.9 eV. Sorted afterwards, those with a face that is said to be made neutral by a partly filled plane, or with a warning of a field, did no better than predicting no change, and those with a gap of over 6 eV were about 1.2 eV off. The work and the dipole are unchecked. About a fifth of the library was added after this comparison: most of its magnets, ordered alloys and semimetals, every crystal of over 24 atoms, and those with Pr, Nd or a noble gas.", "properties": {"valence offset": {"bar": "missed, with a mean error in a change of 0.92 eV, against a bar of 0.35 and 1.76 for predicting no change", "least_change_taken_as_resolved": "0.95 eV"}, "conduction offset": {"bar": "missed, with a mean error in a change of 0.70 eV, against a bar of 0.35 and 1.42 for predicting no change", "least_change_taken_as_resolved": "0.95 eV"}}}, "warnings": ["Nothing tests how far the two crystals would react in time, or whether this interface could be grown. Other faces, endings or oxygen contents can give very different values."], "caution": "Some of these results are doubtful; see the notes after them.", "substrate": {"formula": "ZnSiO3", "space_group": "C2/c", "lattice_lengths_A": [9.714, 9.108, 5.284], "face": "(110)", "cells_in_the_ending": 1, "outer_planes_before_relaxing": "O, ZnO at 0.5 Å, ZnSiO at 1.2 Å, O at 1.9 Å", "on_the_relaxed_bare_face": "each element's outermost atom lies at a depth of 0.0 Å for O, 0.6 Å for Zn and 1.0 Å for Si", "hse06_gap_eV": 5.55, "r2scan_rvv10_gap_without_spin_orbit_coupling_eV": 4.15, "spin_orbit_coupling_included": true, "bare_ionisation_energy_eV": 9.29, "bare_electron_affinity_eV": 3.74}, "film": {"formula": "FeP2", "space_group": "Pnnm", "lattice_lengths_A": [4.918, 5.621, 2.711], "face": "(010)", "cells_in_the_ending": 1, "outer_planes_before_relaxing": "P, Fe at 0.7 Å, P at 1.5 Å, P at 2.8 Å", "on_the_relaxed_bare_face": "each element's outermost atom lies at a depth of 0.0 Å for P and 0.9 Å for Fe", "note": "The lattice lengths are the unstrained crystal's, and the bare levels the strained film's.", "hse06_gap_eV": 1.61, "r2scan_rvv10_gap_without_spin_orbit_coupling_eV": 0.68, "spin_orbit_coupling_included": false, "bare_ionisation_energy_eV": 6.48, "bare_electron_affinity_eV": 4.87}, "fit": "5 cells of FeP₂(010) on 2 of ZnSiO₃(110), with [102] along [1-12], in 67.9 Å² and 240 atoms; the film is strained by +3.7% and −1.8% in the plane and −0.2% along its normal", "values": {"valence_offset_eV": 2.45, "conduction_offset_eV": -1.49, "work_of_separation_J_per_m2": 1.05, "shortest_distance_across_A": 1.61, "interface_dipole_eV": -0.36, "alignment": "straddling (type I), with the lower conduction edge in FeP₂ and the higher valence edge in FeP₂"}, "standard_errors": {}, "definitions": {"valence_offset_eV": "The film's valence edge less the substrate's.", "conduction_offset_eV": "The film's conduction edge less the substrate's.", "work_of_separation_J_per_m2": "The energy to part the interface into two relaxed slabs, with the film still strained.", "shortest_distance_across_A": "The shortest distance between an atom of the substrate and one of the film.", "interface_dipole_eV": "How far joining raises the film's levels against the substrate's, from where a common vacuum level puts them."}, "search": ["the learned potential PET-MAD, with D3's dispersion, relaxed 32 placings, and has a work of separation of 1.24 J/m² for this one", "ZnSiO₃ ends, before relaxing and in one cell of its face, in O, ZnO at 0.5 Å, ZnSiO at 1.2 Å, O at 1.9 Å", "FeP₂ ends, before relaxing and in one cell of its face, in P, Fe at 0.7 Å, P at 1.5 Å, P at 2.8 Å"], "other_endings": [], "bonding": "shortest distance across 1.61 Å (P–O, the film's atom first); contacts within 1.17 times their covalent radii and 0.7 Å of both atoms' shortest: P–O 2.9 per nm² at 1.61–1.66 Å, P–Zn 5.9 per nm² at 2.37–2.65 Å", "structure": {"cell_A": [[3.541, 6.426, 0.0], [-7.027, 6.426, 0.0], [0.0, 0.0, 56.0]], "symbols": "O Zn O O Si Zn O O O Si Si O O O Zn Si O O Zn O O Zn O O Si Zn O O O Si Si O O O Zn Si O O Zn O O Zn O O Si Zn O O O Si Si O O O Zn Si O O Zn O O Zn O O Si Zn O O O Si Si O O O Zn Si O O Zn O O Zn O O Si Zn O O O Si Si O O O Zn Si O O Zn O O Zn O O Si Zn O O O Si Si O O O Zn Si O O Zn O P Fe P P Fe P P Fe P P Fe P P Fe P P Fe P P Fe P P Fe P P Fe P P Fe P P Fe P P Fe P P Fe P P Fe P P Fe P P Fe P P Fe P P Fe P P Fe P P Fe P P Fe P P Fe P P Fe P P Fe P P Fe P P Fe P P Fe P P Fe P P Fe P P Fe P P Fe P P Fe P P Fe P P Fe P P Fe P P Fe P P Fe P P Fe P P Fe P P Fe P", "substrate_atoms": 120, "positions_from_the_learned_potential_A": [[0.34, 5.27, 7.43], [-5.6, 6.94, 8.07], [0.41, 2.44, 7.93], [3.28, 6.35, 8.85], [0.43, 4.02, 8.4], [-2.74, 8.15, 9.1], [1.71, 4.19, 9.42], [-4.49, 7.51, 9.63], [-0.94, 3.98, 9.4], [-3.94, 11.44, 9.71], [-4.94, 7.82, 11.16], [0.55, 2.02, 11.13], [-4.05, 11.81, 11.29], [-3.81, 8.9, 11.67], [1.37, 4.83, 12.13], [-0.55, 2.44, 12.29], [-4.92, 6.61, 12.24], [-0.18, 3.92, 12.79], [-1.27, 5.7, 13.0], [-2.24, 7.7, 13.42], [2.35, 5.03, 13.92], [-3.91, 7.04, 14.33], [-4.99, 8.81, 14.54], [-0.29, 6.12, 15.0], [-4.68, 10.3, 15.07], [0.48, 1.47, 15.19], [-3.21, 10.32, 15.79], [-2.83, 7.26, 16.11], [1.17, 4.26, 16.15], [-0.3, 4.98, 16.16], [-3.14, 7.79, 17.6], [-4.6, 8.5, 17.61], [-0.61, 5.51, 17.65], [-0.22, 2.44, 17.97], [-3.91, 11.3, 18.57], [1.25, 2.46, 18.69], [-3.14, 6.64, 18.76], [1.56, 3.95, 19.22], [0.48, 5.73, 19.43], [-5.78, 7.73, 19.84], [-1.19, 5.06, 20.34], [-2.16, 7.07, 20.76], [-3.21, 8.83, 20.96], [1.45, 6.17, 21.43], [-2.94, 10.33, 21.48], [-4.79, 7.94, 21.59], [0.2, 3.97, 22.28], [-6.33, 7.34, 22.55], [-4.18, 10.65, 22.51], [1.43, 5.0, 22.55], [0.35, 1.45, 24.03], [-2.94, 8.37, 24.09], [1.18, 5.56, 24.06], [-5.55, 9.04, 24.39], [-0.32, 4.9, 24.97], [-4.04, 9.12, 25.01], [-6.66, 6.78, 25.23], [-3.49, 10.57, 25.36], [2.31, 5.72, 25.69], [-4.18, 8.31, 26.42], [-4.95, 5.27, 7.43], [-0.32, 6.94, 8.07], [-1.33, 8.87, 7.93], [-2.0, 6.35, 8.85], [-1.31, 10.44, 8.4], [-0.99, 1.72, 9.1], [-3.57, 4.19, 9.42], [0.79, 7.51, 9.63], [-2.69, 10.4, 9.4], [-2.2, 5.01, 9.71], [0.34, 7.82, 11.16], [-1.19, 8.44, 11.13], [-2.31, 5.38, 11.29], [-2.07, 2.47, 11.67], [-3.91, 4.83, 12.13], [-2.3, 8.87, 12.29], [0.37, 6.61, 12.24], [-1.93, 10.35, 12.79], [-3.01, 12.12, 13.0], [-0.5, 1.28, 13.42], [-2.93, 5.03, 13.92], [1.38, 7.04, 14.33], [0.29, 8.81, 14.54], [-5.57, 6.12, 15.0], [-2.94, 3.88, 15.07], [-1.27, 7.89, 15.19], [-1.47, 3.9, 15.79], [2.46, 7.26, 16.11], [-4.11, 4.26, 16.15], [-2.04, 11.4, 16.16], [-1.39, 1.36, 17.6], [0.68, 8.5, 17.61], [-5.89, 5.51, 17.65], [-1.96, 8.87, 17.97], [-2.16, 4.87, 18.57], [-0.49, 8.89, 18.69], [2.14, 6.64, 18.76], [-3.72, 3.95, 19.22], [-4.81, 5.73, 19.43], [-0.5, 7.73, 19.84], [-2.93, 11.49, 20.34], [-0.42, 0.64, 20.76], [-1.49, 2.41, 20.97], [-3.83, 6.16, 21.47], [-1.23, 3.91, 21.49], [0.48, 7.96, 21.59], [-1.53, 10.38, 22.28], [-1.06, 7.34, 22.55], [-2.42, 4.23, 22.56], [-3.86, 5.0, 22.61], [-1.41, 7.77, 24.06], [-1.19, 1.99, 24.04], [-4.06, 5.52, 24.13], [-0.27, 8.87, 24.53], [-5.48, 5.24, 25.36], [-2.31, 2.44, 25.14], [-1.4, 6.55, 25.13], [-1.79, 3.9, 25.6], [-2.93, 5.61, 25.79], [1.26, 7.61, 26.26], [-2.89, 10.45, 48.57], [2.26, 4.9, 47.8], [0.97, 3.18, 47.22], [-4.0, 11.52, 45.81], [0.06, 2.95, 45.13], [1.31, 4.65, 44.41], [-2.88, 10.44, 43.07], [2.17, 4.87, 42.35], [0.9, 3.16, 41.62], [-4.01, 11.52, 40.26], [0.06, 2.95, 39.54], [1.33, 4.66, 38.82], [-2.88, 10.44, 37.46], [2.17, 4.87, 36.74], [0.9, 3.16, 36.01], [-4.01, 11.52, 34.65], [0.06, 2.95, 33.93], [1.33, 4.66, 33.21], [-2.91, 10.44, 31.89], [2.17, 4.88, 31.14], [0.92, 3.18, 30.43], [-4.0, 11.54, 29.05], [0.16, 3.0, 28.41], [1.29, 4.74, 27.61], [-0.1, 0.17, 48.57], [1.56, 7.47, 47.8], [0.27, 5.75, 47.22], [-1.21, 1.23, 45.81], [-0.64, 5.52, 45.13], [0.61, 7.22, 44.41], [-0.09, 0.16, 43.07], [1.48, 7.44, 42.35], [0.2, 5.73, 41.62], [-1.22, 1.24, 40.26], [-0.64, 5.52, 39.54], [0.63, 7.23, 38.82], [-0.09, 0.16, 37.46], [1.48, 7.44, 36.74], [0.2, 5.73, 36.01], [-1.22, 1.24, 34.65], [-0.64, 5.52, 33.93], [0.63, 7.23, 33.21], [-0.1, 0.16, 31.87], [1.49, 7.46, 31.14], [0.22, 5.75, 30.45], [-1.13, 1.29, 29.08], [-0.57, 5.58, 28.45], [0.61, 7.33, 27.79], [-0.8, 2.74, 48.57], [-2.68, 3.61, 47.8], [-0.43, 8.32, 47.22], [-1.91, 3.81, 45.81], [-1.34, 8.09, 45.13], [-3.63, 3.36, 44.41], [-0.79, 2.73, 43.07], [-2.76, 3.59, 42.35], [-0.49, 8.3, 41.62], [-1.92, 3.81, 40.26], [-1.34, 8.09, 39.54], [-3.61, 3.37, 38.82], [-0.79, 2.73, 37.46], [-2.76, 3.59, 36.74], [-0.49, 8.3, 36.01], [-1.92, 3.81, 34.65], [-1.34, 8.09, 33.93], [-3.61, 3.37, 33.21], [-0.79, 2.74, 31.86], [-2.75, 3.6, 31.14], [-0.49, 8.31, 30.47], [-1.86, 3.85, 29.05], [-1.29, 8.11, 28.51], [-3.69, 3.39, 27.73], [-1.49, 5.31, 48.57], [-3.38, 6.18, 47.8], [-4.67, 4.47, 47.22], [-2.61, 6.38, 45.81], [-2.04, 10.66, 45.13], [-4.32, 5.93, 44.41], [-1.49, 5.3, 43.07], [-3.46, 6.16, 42.35], [-4.73, 4.45, 41.62], [-2.61, 6.38, 40.26], [-2.04, 10.66, 39.54], [-4.3, 5.94, 38.82], [-1.49, 5.3, 37.46], [-3.46, 6.16, 36.74], [-4.73, 4.45, 36.01], [-2.61, 6.38, 34.65], [-2.04, 10.66, 33.93], [-4.3, 5.94, 33.21], [-1.5, 5.3, 31.87], [-3.46, 6.16, 31.14], [-4.74, 4.45, 30.48], [-2.56, 6.38, 29.06], [-2.02, 10.66, 28.51], [-4.33, 5.81, 27.68], [-2.19, 7.88, 48.57], [-4.07, 8.75, 47.8], [-5.36, 7.04, 47.22], [-3.3, 8.95, 45.81], [-6.27, 6.8, 45.13], [-5.02, 8.5, 44.41], [-2.18, 7.87, 43.07], [-4.16, 8.73, 42.35], [-5.43, 7.02, 41.62], [-3.31, 8.95, 40.26], [-6.27, 6.81, 39.54], [-5.0, 8.51, 38.82], [-2.18, 7.87, 37.46], [-4.16, 8.73, 36.74], [-5.43, 7.02, 36.01], [-3.31, 8.95, 34.65], [-6.27, 6.81, 33.93], [-5.0, 8.51, 33.21], [-2.2, 7.86, 31.88], [-4.16, 8.73, 31.16], [-5.42, 7.02, 30.45], [-3.26, 8.95, 29.15], [-6.2, 6.79, 28.45], [-4.96, 8.45, 27.83]], "relaxed_positions_A": [[0.34, 5.27, 7.43], [-5.6, 6.94, 8.07], [0.41, 2.44, 7.93], [3.28, 6.35, 8.85], [0.43, 4.02, 8.4], [-2.74, 8.15, 9.1], [1.71, 4.19, 9.42], [-4.49, 7.51, 9.63], [-0.94, 3.98, 9.4], [-3.94, 11.44, 9.71], [-4.94, 7.82, 11.16], [0.55, 2.02, 11.13], [-4.05, 11.81, 11.29], [-3.81, 8.9, 11.67], [1.37, 4.83, 12.13], [-0.55, 2.44, 12.29], [-4.92, 6.61, 12.24], [-0.18, 3.92, 12.79], [-1.27, 5.7, 13.0], [-2.24, 7.7, 13.42], [2.35, 5.03, 13.92], [-3.91, 7.04, 14.33], [-4.99, 8.81, 14.54], [-0.29, 6.12, 15.0], [-4.68, 10.3, 15.07], [0.48, 1.47, 15.19], [-3.21, 10.32, 15.79], [-2.83, 7.26, 16.11], [1.17, 4.26, 16.15], [-0.3, 4.98, 16.16], [-3.14, 7.79, 17.6], [-4.6, 8.5, 17.61], [-0.61, 5.51, 17.65], [-0.22, 2.44, 17.97], [-3.91, 11.3, 18.57], [1.25, 2.46, 18.69], [-3.14, 6.64, 18.76], [1.56, 3.95, 19.22], [0.48, 5.73, 19.43], [-5.78, 7.73, 19.84], [-1.19, 5.06, 20.34], [-2.16, 7.07, 20.76], [-3.22, 8.83, 20.93], [1.44, 6.15, 21.42], [-2.96, 10.32, 21.48], [-4.78, 7.92, 21.59], [0.21, 3.93, 22.23], [-6.32, 7.3, 22.53], [-4.2, 10.64, 22.5], [1.4, 4.99, 22.56], [0.37, 1.43, 24.0], [-2.93, 8.32, 24.07], [1.14, 5.56, 24.06], [-5.54, 9.02, 24.36], [-0.18, 4.98, 25.37], [-4.02, 9.12, 24.96], [-6.63, 6.81, 25.23], [-3.47, 10.59, 25.22], [2.36, 5.72, 25.6], [-4.14, 8.4, 26.42], [-4.95, 5.27, 7.43], [-0.32, 6.94, 8.07], [-1.33, 8.87, 7.93], [-2.0, 6.35, 8.85], [-1.31, 10.44, 8.4], [-0.99, 1.72, 9.1], [-3.57, 4.19, 9.42], [0.79, 7.51, 9.63], [-2.69, 10.4, 9.4], [-2.2, 5.01, 9.71], [0.34, 7.82, 11.16], [-1.19, 8.44, 11.13], [-2.31, 5.38, 11.29], [-2.07, 2.47, 11.67], [-3.91, 4.83, 12.13], [-2.3, 8.87, 12.29], [0.37, 6.61, 12.24], [-1.93, 10.35, 12.79], [-3.01, 12.12, 13.0], [-0.5, 1.28, 13.42], [-2.93, 5.03, 13.92], [1.38, 7.04, 14.33], [0.29, 8.81, 14.54], [-5.57, 6.12, 15.0], [-2.94, 3.88, 15.07], [-1.27, 7.89, 15.19], [-1.47, 3.9, 15.79], [2.46, 7.26, 16.11], [-4.11, 4.26, 16.15], [-2.04, 11.4, 16.16], [-1.39, 1.36, 17.6], [0.68, 8.5, 17.61], [-5.89, 5.51, 17.65], [-1.96, 8.87, 17.97], [-2.16, 4.87, 18.57], [-0.49, 8.89, 18.69], [2.14, 6.64, 18.76], [-3.72, 3.95, 19.22], [-4.81, 5.73, 19.43], [-0.5, 7.73, 19.84], [-2.93, 11.49, 20.34], [-0.42, 0.64, 20.76], [-1.5, 2.4, 20.93], [-3.84, 6.14, 21.45], [-1.23, 3.89, 21.48], [0.48, 7.93, 21.61], [-1.53, 10.36, 22.26], [-1.07, 7.3, 22.53], [-2.44, 4.2, 22.53], [-3.87, 4.98, 22.6], [-1.4, 7.73, 24.04], [-1.2, 1.91, 23.96], [-4.09, 5.51, 24.12], [-0.25, 8.84, 24.47], [-5.46, 5.25, 25.47], [-2.28, 2.42, 25.06], [-1.37, 6.55, 25.15], [-1.74, 3.87, 25.48], [-2.89, 5.5, 25.71], [1.29, 7.67, 26.27], [-2.8, 10.54, 48.6], [2.34, 4.99, 47.83], [1.05, 3.27, 47.25], [-3.92, 11.61, 45.84], [0.14, 3.04, 45.16], [1.39, 4.74, 44.44], [-2.8, 10.53, 43.1], [2.26, 4.97, 42.38], [0.98, 3.25, 41.65], [-3.93, 11.61, 40.3], [0.14, 3.04, 39.57], [1.41, 4.75, 38.85], [-2.8, 10.53, 37.49], [2.26, 4.97, 36.77], [0.98, 3.25, 36.04], [-3.93, 11.61, 34.69], [0.14, 3.04, 33.96], [1.41, 4.75, 33.24], [-2.83, 10.53, 31.92], [2.24, 4.97, 31.16], [1.0, 3.27, 30.44], [-3.92, 11.62, 29.08], [0.23, 3.08, 28.39], [1.33, 4.83, 27.55], [-0.02, 0.26, 48.6], [1.64, 7.56, 47.83], [0.35, 5.84, 47.25], [-1.13, 1.33, 45.84], [-0.56, 5.61, 45.16], [0.69, 7.31, 44.44], [-0.01, 0.25, 43.1], [1.56, 7.54, 42.38], [0.29, 5.83, 41.65], [-1.14, 1.33, 40.3], [-0.56, 5.61, 39.57], [0.71, 7.32, 38.85], [-0.01, 0.25, 37.49], [1.56, 7.54, 36.77], [0.29, 5.83, 36.04], [-1.14, 1.33, 34.69], [-0.56, 5.61, 33.96], [0.71, 7.32, 33.24], [-0.02, 0.24, 31.89], [1.56, 7.55, 31.14], [0.29, 5.83, 30.45], [-1.07, 1.36, 29.07], [-0.48, 5.65, 28.43], [0.68, 7.41, 27.78], [-0.71, 2.83, 48.6], [-2.6, 3.7, 47.83], [-0.35, 8.41, 47.25], [-1.83, 3.9, 45.84], [-1.26, 8.18, 45.16], [-3.54, 3.45, 44.44], [-0.71, 2.82, 43.1], [-2.68, 3.68, 42.38], [-0.41, 8.4, 41.65], [-1.83, 3.9, 40.3], [-1.26, 8.18, 39.57], [-3.52, 3.46, 38.85], [-0.71, 2.82, 37.49], [-2.68, 3.68, 36.77], [-0.41, 8.4, 36.04], [-1.83, 3.9, 34.69], [-1.26, 8.18, 33.96], [-3.52, 3.46, 33.24], [-0.72, 2.83, 31.88], [-2.67, 3.69, 31.16], [-0.4, 8.41, 30.47], [-1.82, 3.93, 29.05], [-1.2, 8.21, 28.49], [-3.66, 3.53, 27.65], [-1.41, 5.4, 48.6], [-3.29, 6.27, 47.83], [-4.58, 4.56, 47.25], [-2.52, 6.47, 45.84], [-1.95, 10.75, 45.16], [-4.24, 6.02, 44.44], [-1.4, 5.39, 43.1], [-3.38, 6.25, 42.38], [-4.65, 4.54, 41.65], [-2.53, 6.47, 40.3], [-1.95, 10.75, 39.57], [-4.22, 6.03, 38.85], [-1.4, 5.39, 37.49], [-3.38, 6.25, 36.77], [-4.65, 4.54, 36.04], [-2.53, 6.47, 34.69], [-1.95, 10.75, 33.96], [-4.22, 6.03, 33.24], [-1.41, 5.39, 31.89], [-3.38, 6.24, 31.15], [-4.66, 4.53, 30.5], [-2.48, 6.47, 29.05], [-1.98, 10.75, 28.55], [-4.27, 5.85, 27.61], [-2.11, 7.97, 48.6], [-3.99, 8.85, 47.83], [-5.28, 7.13, 47.25], [-3.22, 9.04, 45.84], [-6.19, 6.89, 45.16], [-4.94, 8.59, 44.44], [-2.1, 7.96, 43.1], [-4.07, 8.82, 42.38], [-5.34, 7.11, 41.65], [-3.23, 9.04, 40.3], [-6.19, 6.9, 39.57], [-4.92, 8.6, 38.85], [-2.1, 7.96, 37.49], [-4.07, 8.82, 36.77], [-5.34, 7.11, 36.04], [-3.23, 9.04, 34.69], [-6.19, 6.9, 33.96], [-4.92, 8.6, 33.24], [-2.12, 7.95, 31.9], [-4.08, 8.82, 31.18], [-5.33, 7.1, 30.46], [-3.2, 9.04, 29.16], [-6.11, 6.88, 28.46], [-4.91, 8.53, 27.83]], "largest_force_eV_per_A": 0.072}, "notes_on_the_results": {"warnings": ["Alone, the slab of FeP₂ has states deep in its gap, as a face that isn't fully reconstructed does. Its bare levels, the dipole and the work may therefore be far from a real surface's, and so may the line-up where the crystals hardly bond.", "The joined cell has next to no gap in r²SCAN, so the offsets depend on how the states there are filled."]}, "run_times": ["structure search with the learned potential PET-MAD and D3 (240 atoms): 630 s on 16 vCPUs (AMD EPYC).", "r²SCAN+rVV10 potentials and edges of a bulk crystal in our DFT code, 2 runs (6 to 20 atoms): 7 s each on 16 vCPUs (AMD EPYC).", "HSE06 band edges of a bulk crystal in our DFT code, 2 runs (6 to 20 atoms): 6 to 13 s each on 16 vCPUs (AMD EPYC).", "r²SCAN+rVV10 relaxation of a slab in our DFT code, 3 runs (120 to 240 atoms): 115 to 1,182 s each on 16 vCPUs (Intel Xeon).", "r²SCAN+rVV10 single point of a slab in our DFT code, 3 runs (120 to 240 atoms): 69 to 526 s each on 16 vCPUs (Intel Xeon)."]}